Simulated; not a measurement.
{"material": "P4₂/nmc ZrO₂(100) on F-43m InAs(110)", "family": "junctions of semiconductors and insulators", "design": {"substrate": "InAs", "film": "ZrO2 P4_2/nmc", "fit": 1}, "method": "One abrupt interface between two stoichiometric slabs in vacuum, at 0 K, with the film strained to the substrate. Each crystal was relaxed beforehand in r²SCAN+rVV10 in VASP. The learned potential PET-MAD ranked its faces and endings, and with D3 chose the arrangement, and but for a ferromagnet set the film's thinning and inner displacements and each slab's far face, which DFT holds as they are. r²SCAN+rVV10 in our DFT code (PAW, 480 eV, dipole correction) relaxed up to 6 Å on each side of the interface, and the same atoms of each slab alone, for up to three pairs of endings. The values are those of the pair with the highest work of separation less what its two cuts cost in the potential. Band edges are those of the unstrained bulk crystals in HSE06, plus any spin–orbit shift from r²SCAN in VASP, lined up by the atoms' potentials in each slab's middle, and followed to the interface along any field there.", "check_against_measurements": {"summary": "The valence offsets were compared with published measurements on 103 pairs, whatever face was measured, and the conduction offsets on 40, many of them derived from measured gaps. They were 0.91 and 0.93 eV off (root mean square). Half of the valence offsets were within 0.38 eV, but 19 missed by over 1 eV, and the worst by 3.9 eV. Sorted afterwards, those with a face that is said to be made neutral by a partly filled plane, or with a warning of a field, did no better than predicting no change, and those with a gap of over 6 eV were about 1.2 eV off. The work and the dipole are unchecked. About a fifth of the library was added after this comparison: most of its magnets, ordered alloys and semimetals, every crystal of over 24 atoms, and those with Pr, Nd or a noble gas.", "properties": {"valence offset": {"bar": "missed, with a mean error in a change of 0.92 eV, against a bar of 0.35 and 1.76 for predicting no change", "least_change_taken_as_resolved": "0.95 eV"}, "conduction offset": {"bar": "missed, with a mean error in a change of 0.70 eV, against a bar of 0.35 and 1.42 for predicting no change", "least_change_taken_as_resolved": "0.95 eV"}}}, "warnings": ["Nothing tests whether the two crystals would react, or whether this interface could be grown. Other faces, endings or oxygen contents can give very different values."], "caution": "Some of these results are doubtful; see the notes after them.", "substrate": {"formula": "InAs", "space_group": "F-43m", "lattice_lengths_A": [6.088, 6.088, 6.088], "face": "(110)", "cells_in_the_ending": 1, "outer_planes_before_relaxing": "InAs, InAs at 2.2 Å", "hse06_gap_eV": 0.29, "spin_orbit_coupling_included": true, "bare_ionisation_energy_eV": 5.13, "bare_electron_affinity_eV": 4.84}, "film": {"formula": "ZrO2", "space_group": "P4_2/nmc", "lattice_lengths_A": [3.596, 3.596, 5.201], "face": "(100)", "cells_in_the_ending": 1, "outer_planes_before_relaxing": "ZrO₂, ZrO₂ at 1.8 Å", "hse06_gap_eV": 5.69, "spin_orbit_coupling_included": true, "bare_ionisation_energy_eV": 6.9, "bare_electron_affinity_eV": 1.21}, "fit": "3 cells of ZrO₂(100) on 2 of InAs(110), with [011] along [001], in 52.4 Å² and 143 atoms; the film is strained by −2.3% and −4.4% in the plane and +2.1% along its normal", "values": {"valence_offset_eV": -3.29, "conduction_offset_eV": 2.11, "work_of_separation_J_per_m2": 0.84, "shortest_distance_across_A": 2.04, "interface_dipole_eV": -1.52, "alignment": "straddling (type I), with the lower conduction edge in InAs and the higher valence edge in InAs"}, "standard_errors": {}, "definitions": {"valence_offset_eV": "The film's valence edge less the substrate's.", "conduction_offset_eV": "The film's conduction edge less the substrate's.", "work_of_separation_J_per_m2": "The energy to part the interface into two relaxed slabs, with the film still strained.", "shortest_distance_across_A": "The shortest distance between an atom of the substrate and one of the film.", "interface_dipole_eV": "How far joining raises the film's levels against the substrate's, from where a common vacuum level puts them."}, "search": ["the learned potential PET-MAD, with D3's dispersion, relaxed 32 placings, and has a work of separation of 0.90 J/m² for this one", "InAs ends, before relaxing and in one cell of its face, in InAs, InAs at 2.2 Å", "ZrO₂ ends, before relaxing and in one cell of its face, in ZrO₂, ZrO₂ at 1.8 Å"], "other_endings": [], "bonding": "shortest distance across 2.04 Å (O–In, the film's atom first); contacts within 1.17 times their covalent radii and 0.7 Å of both atoms' shortest: O–In 1.9 per nm² at 2.04 Å, Zr–As 3.8 per nm² at 2.99–3.08 Å, Zr–In 1.9 per nm² at 3.68 Å", "structure": {"cell_A": [[0.0, 6.088, 0.0], [-8.609, 0.0, 0.0], [0.0, 0.0, 57.6]], "symbols": "In As In As In As In As In As In As In As In As In As In As In As In As In As In As In As In As In As In As In As In As In As In As Zr O O Zr O O Zr O O Zr O O Zr O O Zr O O Zr O O Zr O O Zr O O Zr O O Zr O O Zr O O Zr O O Zr O O Zr O O Zr O O Zr O O Zr O O Zr O O Zr O O Zr O O Zr O O Zr O O Zr O O Zr O O Zr O O Zr O O Zr O O Zr O O Zr O O Zr O O Zr O O Zr O O", "substrate_atoms": 44, "positions_from_the_learned_potential_A": [[-4.3, 0.43, 8.01], [-2.15, 1.72, 7.28], [-2.14, 3.03, 9.59], [-4.3, 4.55, 9.72], [-4.3, 0.02, 11.87], [-2.15, 1.55, 11.81], [-2.15, 3.04, 13.98], [-4.3, 4.57, 13.98], [-0.0, 6.09, 16.14], [-2.15, 1.52, 16.14], [-2.15, 3.04, 18.29], [-0.0, 4.57, 18.29], [-4.3, 0.0, 20.44], [-2.15, 1.52, 20.44], [-2.15, 3.04, 22.59], [-4.3, 4.57, 22.59], [-4.35, 0.06, 24.67], [-2.16, 1.54, 24.76], [-2.23, 3.09, 26.91], [-4.35, 4.59, 26.74], [-4.28, 0.18, 28.74], [-2.17, 1.73, 29.13], [-8.61, 0.43, 8.01], [-6.45, 1.72, 7.28], [-6.45, 3.03, 9.59], [-8.6, 4.55, 9.72], [-8.61, 0.02, 11.87], [-6.45, 1.55, 11.81], [-6.46, 3.04, 13.98], [0.0, 4.57, 13.98], [-4.3, 6.09, 16.14], [-6.46, 1.52, 16.14], [-6.46, 3.04, 18.29], [-4.3, 4.57, 18.29], [0.0, 0.0, 20.44], [-6.46, 1.52, 20.44], [-6.46, 3.04, 22.59], [0.0, 4.57, 22.59], [-8.6, 0.03, 24.71], [-6.49, 1.59, 24.82], [-6.46, 3.06, 27.09], [-0.02, 4.54, 26.85], [-0.04, 0.41, 28.53], [-6.44, 1.57, 29.34], [-4.61, 4.31, 50.0], [-6.7, 4.4, 50.32], [-5.3, 0.29, 50.25], [-7.46, 3.31, 48.6], [-5.35, 3.26, 48.41], [-3.92, 5.28, 48.38], [-4.47, 4.5, 46.46], [-6.5, 4.68, 46.49], [-5.05, 0.64, 46.57], [-7.33, 3.5, 44.71], [-5.27, 3.38, 44.71], [-3.85, 5.38, 44.71], [-4.45, 4.53, 42.87], [-6.52, 4.65, 42.87], [-5.07, 0.61, 42.87], [-7.33, 3.5, 41.04], [-5.27, 3.38, 41.04], [-3.85, 5.38, 41.04], [-4.45, 4.53, 39.2], [-6.52, 4.65, 39.2], [-5.07, 0.61, 39.2], [-7.33, 3.5, 37.37], [-5.27, 3.38, 37.37], [-3.85, 5.38, 37.37], [-4.49, 4.54, 35.53], [-6.56, 4.67, 35.52], [-5.06, 0.55, 35.59], [-7.37, 3.56, 33.59], [-5.3, 3.35, 33.8], [-3.99, 5.48, 33.47], [-4.48, 4.14, 31.82], [-6.5, 4.8, 31.97], [-4.44, 4.72, 30.04], [-7.48, 0.25, 50.0], [-0.96, 0.34, 50.32], [-8.17, 2.32, 50.25], [-1.72, 5.34, 48.6], [-8.22, 5.29, 48.41], [-6.79, 1.22, 48.38], [-7.34, 0.45, 46.46], [-0.76, 0.62, 46.49], [-7.92, 2.67, 46.57], [-1.6, 5.53, 44.71], [-8.14, 5.41, 44.71], [-6.72, 1.32, 44.71], [-7.32, 0.47, 42.87], [-0.78, 0.59, 42.87], [-7.94, 2.64, 42.87], [-1.6, 5.53, 41.04], [-8.14, 5.41, 41.04], [-6.72, 1.32, 41.04], [-7.32, 0.47, 39.2], [-0.78, 0.59, 39.2], [-7.94, 2.64, 39.2], [-1.6, 5.53, 37.37], [-8.14, 5.41, 37.37], [-6.72, 1.32, 37.37], [-7.35, 0.46, 35.56], [-0.74, 0.62, 35.71], [-7.88, 2.62, 35.46], [-1.76, 5.32, 33.46], [-8.26, 5.47, 33.72], [-6.55, 1.22, 33.59], [-7.55, 0.47, 32.0], [-0.92, 0.33, 31.73], [-8.16, 2.51, 31.96], [-1.74, 2.28, 50.0], [-3.83, 2.37, 50.32], [-2.43, 4.35, 50.25], [-4.59, 1.28, 48.6], [-2.48, 1.23, 48.41], [-1.05, 3.25, 48.38], [-1.6, 2.48, 46.46], [-3.63, 2.65, 46.49], [-2.18, 4.7, 46.57], [-4.46, 1.47, 44.71], [-2.4, 1.35, 44.71], [-0.98, 3.35, 44.71], [-1.58, 2.5, 42.87], [-3.65, 2.62, 42.87], [-2.2, 4.67, 42.87], [-4.46, 1.47, 41.04], [-2.4, 1.35, 41.04], [-0.98, 3.35, 41.04], [-1.58, 2.5, 39.2], [-3.65, 2.62, 39.2], [-2.2, 4.67, 39.2], [-4.46, 1.47, 37.37], [-2.4, 1.35, 37.37], [-0.98, 3.35, 37.37], [-1.53, 2.45, 35.59], [-3.63, 2.59, 35.5], [-2.31, 4.75, 35.46], [-4.41, 1.48, 33.84], [-2.28, 1.27, 33.76], [-1.0, 3.35, 33.77], [-1.67, 2.29, 32.04], [-3.89, 2.13, 31.92], [-2.36, 4.23, 31.86]], "relaxed_positions_A": [[-4.3, 0.43, 8.01], [-2.15, 1.72, 7.28], [-2.14, 3.03, 9.59], [-4.3, 4.55, 9.72], [-4.3, 0.02, 11.87], [-2.15, 1.55, 11.81], [-2.15, 3.04, 13.98], [-4.3, 4.57, 13.98], [0.0, 6.09, 16.14], [-2.15, 1.52, 16.14], [-2.15, 3.04, 18.29], [0.0, 4.57, 18.29], [-4.3, 0.0, 20.44], [-2.15, 1.52, 20.44], [-2.15, 3.04, 22.59], [-4.3, 4.57, 22.59], [-4.35, 0.06, 24.67], [-2.16, 1.54, 24.77], [-2.22, 3.09, 26.93], [-4.34, 4.6, 26.77], [-4.32, 0.2, 28.76], [-2.18, 1.73, 29.16], [-8.61, 0.43, 8.01], [-6.45, 1.72, 7.28], [-6.45, 3.03, 9.59], [-8.6, 4.55, 9.72], [-8.61, 0.02, 11.87], [-6.45, 1.55, 11.81], [-6.46, 3.04, 13.98], [0.0, 4.57, 13.98], [-4.3, 6.09, 16.14], [-6.46, 1.52, 16.14], [-6.46, 3.04, 18.29], [-4.3, 4.57, 18.29], [0.0, 0.0, 20.44], [-6.46, 1.52, 20.44], [-6.46, 3.04, 22.59], [0.0, 4.57, 22.59], [-8.6, 0.03, 24.71], [-6.48, 1.6, 24.82], [-6.45, 3.06, 27.1], [-0.02, 4.53, 26.84], [-0.07, 0.37, 28.55], [-6.48, 1.57, 29.36], [-4.58, 4.31, 50.05], [-6.67, 4.4, 50.36], [-5.27, 0.29, 50.29], [-7.44, 3.32, 48.64], [-5.32, 3.26, 48.45], [-3.9, 5.29, 48.42], [-4.45, 4.51, 46.5], [-6.47, 4.68, 46.53], [-5.02, 0.64, 46.61], [-7.31, 3.5, 44.75], [-5.24, 3.38, 44.75], [-3.82, 5.39, 44.75], [-4.43, 4.53, 42.92], [-6.49, 4.65, 42.91], [-5.04, 0.62, 42.92], [-7.31, 3.5, 41.08], [-5.24, 3.38, 41.08], [-3.82, 5.39, 41.08], [-4.43, 4.53, 39.24], [-6.49, 4.65, 39.24], [-5.04, 0.62, 39.24], [-7.31, 3.5, 37.41], [-5.24, 3.38, 37.41], [-3.82, 5.39, 37.41], [-4.46, 4.54, 35.55], [-6.53, 4.68, 35.55], [-5.03, 0.57, 35.62], [-7.35, 3.56, 33.62], [-5.27, 3.35, 33.84], [-3.97, 5.48, 33.5], [-4.46, 4.13, 31.84], [-6.49, 4.79, 32.02], [-4.44, 4.73, 30.07], [-7.45, 0.25, 50.05], [-0.93, 0.34, 50.36], [-8.14, 2.32, 50.29], [-1.7, 5.35, 48.64], [-8.19, 5.29, 48.45], [-6.76, 1.23, 48.42], [-7.31, 0.45, 46.5], [-0.73, 0.63, 46.53], [-7.89, 2.67, 46.61], [-1.57, 5.53, 44.75], [-8.11, 5.41, 44.75], [-6.69, 1.33, 44.75], [-7.3, 0.47, 42.92], [-0.75, 0.59, 42.91], [-7.91, 2.64, 42.92], [-1.57, 5.53, 41.08], [-8.11, 5.41, 41.08], [-6.69, 1.33, 41.08], [-7.3, 0.47, 39.24], [-0.75, 0.59, 39.24], [-7.91, 2.64, 39.24], [-1.57, 5.53, 37.41], [-8.11, 5.41, 37.41], [-6.69, 1.33, 37.41], [-7.32, 0.47, 35.58], [-0.71, 0.64, 35.76], [-7.85, 2.63, 35.5], [-1.74, 5.33, 33.48], [-8.25, 5.48, 33.77], [-6.52, 1.22, 33.62], [-7.53, 0.46, 32.04], [-0.91, 0.32, 31.76], [-8.14, 2.5, 32.0], [-1.71, 2.28, 50.05], [-3.8, 2.37, 50.36], [-2.4, 4.35, 50.29], [-4.57, 1.29, 48.64], [-2.45, 1.24, 48.45], [-1.03, 3.26, 48.42], [-1.58, 2.48, 46.5], [-3.6, 2.65, 46.53], [-2.15, 4.7, 46.61], [-4.44, 1.47, 44.75], [-2.37, 1.35, 44.75], [-0.95, 3.36, 44.75], [-1.56, 2.5, 42.92], [-3.62, 2.62, 42.91], [-2.17, 4.67, 42.92], [-4.44, 1.47, 41.08], [-2.37, 1.35, 41.08], [-0.95, 3.36, 41.08], [-1.56, 2.5, 39.24], [-3.62, 2.62, 39.24], [-2.17, 4.67, 39.24], [-4.44, 1.47, 37.41], [-2.37, 1.35, 37.41], [-0.95, 3.36, 37.41], [-1.5, 2.47, 35.61], [-3.6, 2.6, 35.55], [-2.27, 4.76, 35.49], [-4.37, 1.48, 33.88], [-2.25, 1.28, 33.8], [-0.98, 3.36, 33.79], [-1.66, 2.3, 32.06], [-3.87, 2.12, 31.95], [-2.34, 4.23, 31.88]], "largest_force_eV_per_A": 0.071}, "notes_on_the_results": {"known_limit": "The crystals have begun to react or mix, which the values include, where atoms have lost at least half of their shortest bonds to their own crystal and are bonded to the other: 1 O of ZrO₂ (from Zr to In). Our DFT code often warns that a k-mesh, which is shifted off Γ, lacks the crystal's symmetry. For 107 bulk crystals with that warning, the HSE06 gaps were within 0.1 eV of VASP's. Its effect on the slabs is untested.", "warnings": ["r²SCAN all but closes InAs's gap, so its edges are less sure.", "The interface has rearranged, moving an atom of O in ZrO₂ by 2.8 Å. The work includes that, and another search could end elsewhere."]}, "run_times": ["structure search with the learned potential PET-MAD and D3 (143 atoms): 320 s on 16 vCPUs (AMD EPYC).", "r²SCAN+rVV10 potentials and edges of a bulk crystal in our DFT code, 2 runs (2 to 6 atoms): 4 s each on 16 vCPUs (AMD EPYC).", "HSE06 band edges of a bulk crystal in our DFT code, 2 runs (2 to 6 atoms): 6 s each on 16 vCPUs (AMD EPYC).", "r²SCAN+rVV10 relaxation of a slab in our DFT code, 3 runs (44 to 143 atoms): 39 to 491 s each on 16 vCPUs (AMD EPYC).", "r²SCAN+rVV10 single point of a slab in our DFT code, 3 runs (44 to 143 atoms): 24 to 201 s each on 16 vCPUs (AMD EPYC, Intel Xeon)."]}